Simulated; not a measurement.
{"formula": "FrCuCl3", "space_group": "C2/c", "property": "magnetic ground state among collinear orders", "method": {"name": "r²SCAN+rVV10", "program": "dft", "known_error": "On insulators without a U in our tests, it told rightly whether a magnet has a net moment or is an antiferromagnet in 124 of 135, missed measured ordered moments by 0.4 μB on average, and gave an order to 9 of 22 that really have none."}, "notes": ["The moments are spins alone, and a site's is that within a sphere whose radius is about 0.4 of its atom's shortest bond.", "A label such as Cl1 counts that element's sites, in the structure's order.", "The values with spin–orbit coupling rest on a further run, with no atom moved and the spins started along c. All the others leave it out.", "Nearly all the compounds of Fr from which the hull is built are copies of like elements' compounds, so a missing competing phase is likelier than usual.", "Without a U, the gap in r²SCAN+rVV10 of a compound with moments on an open d shell can be several times too narrow."], "caution": "Some of these results are doubtful; see the notes after them.", "values": {"magnetic_order": "antiferromagnetic", "kind_of_order_is_decided_in_this_method": true, "net_moment_μB_per_formula_unit": 0.0, "site_moments_μB": {"Cu": [0.59, -0.59], "Cl1": [0.15, -0.15], "Cl2": [0.09, -0.09]}, "with_spin_orbit": {"sizes_of_spin_moments_μB": {"Cu": 0.58, "Cl": 0.11}}, "without_it_on_the_same_k_points": {"sizes_of_spin_moments_μB": {"Cu": 0.59, "Cl": 0.11}}, "list_of_orders": [{"order": "the ground state's order (spins opposed in none of the Cu–Cu pairs at 3.04 Å, all at 7.17 Å and none at 7.29 Å)", "energy_meV_per_magnetic_atom": -2.7}, {"order": "spins opposed in none of the Cu–Cu pairs at 3.04 Å, half at 7.17 Å and all at 7.29 Å", "energy_meV_per_magnetic_atom": -2.0}, {"order": "parallel spins", "energy_meV_per_magnetic_atom": 0}, {"order": "spins opposed in half of the Cu–Cu pairs at 3.04 Å, all at 7.17 Å and none at 7.29 Å", "energy_meV_per_magnetic_atom": 2.0}, {"order": "spins opposed in all of the Cu–Cu pairs at 3.04 Å, all at 7.17 Å and none at 7.29 Å", "energy_meV_per_magnetic_atom": 7.2}]}, "structure": {"cell": {"a": 7.29, "b": 12.346, "c": 6.074, "beta": 94.83}, "sites": [["Fr", "4e", 0, 0.3367, 0.25], ["Cu", "4a", 0, 0, 0], ["Cl", "4e", 0, 0.855, 0.25], ["Cl", "8f", 0.2352, 0.0818, 0.2153]], "relaxed_in": "r²SCAN+rVV10", "starting_structure": "a guess, made by putting other elements into another crystal's structure, with its cell estimated from like compounds, by learned potentials and a fit to DFT's volumes"}, "ground_state": {"method": "r²SCAN+rVV10", "program": "dft", "energy_above_hull_meV_per_atom": 0}, "notes_on_the_results": {"notes": ["By their coarse meshes of k-points, the list's energies can be several meV off.", "Spins are parallel out to 6.07 Å, and opposed in all of the Cu–Cu pairs at 7.17 Å and in none at 7.29 Å. The spins form alternating (010) layers, 6.2 Å apart.", "This is the lowest state found from 11 collinear starts. The list's distances and energies, per Cu, are from rougher runs with fewer k-points, on the structure relaxed from parallel spins. With the full k-points, and relaxed only where that promised a gain, this state lies 2.7 meV per Cu below parallel spins. Relaxing this order promised next to no gain, so its structure is the one to which the parallel start relaxed. The list leaves out further states, from +3.1 up."]}}